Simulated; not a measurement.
{"series": "Adsorption of O on bare oxides, beyond DFT", "what_changes": "the oxide", "about": "These values are gathered from the members' own records, and the series may have further members that aren't given here. A pair of members is compared in the methods that have both. The methods disagree on it if two put it in opposite orders, each by more than any stated margin, and it's otherwise too close to tell if one is within that margin. Signs are counted likewise. A percentage is null where the mean size is within the margin. Agreement between methods doesn't show that they're right.", "quantities": [{"quantity": "adsorption energy, in eV", "methods_and_checks": ["Plane-wave PAW DFT, with one adsorbate in a periodic slab's cell. A learned potential proposed the poses, r²SCAN+rVV10 relaxed the best, and the other functionals took its lowest structure, which they relaxed again on metals and left as it was elsewhere, so another form may be lower in them. Each value is for the lowest structure found in which the adsorbate stays whole, counted from the clean slab and the free adsorbate, and is negative for binding. A member that reacted in every start, or in effect in its lowest structure, is missing. Reactions weren't searched for and no barrier was calculated, so a member with no remark on a lower product may be only metastable too. Members can also differ in their cell, as each one's coverage shows, and unlike surfaces in their slab's thickness and in how fully they're ended. The methods beyond DFT are single points on r²SCAN+rVV10's structures. The RPA takes the whole slab and PBEsol's orbitals, and rSE adds renormalised single excitations. A CCSD(T)-corrected value is RPA+rSE's on the slab, or failing that r²SCAN+rVV10's, plus CCSD(T)'s difference from it on a capped cluster."], "members": [{"member": "bare α-Al₂O₃(0001)", "note": "0.7 per nm²; O bonded to the surface's Al at 1.77 Å; in r²SCAN+rVV10 its class is unchecked against measurements; in RPA+rSE its class is unchecked against measurements", "RPA+rSE": -1.95, "RPA": -1.72, "r²SCAN+rVV10": -2.04, "rev-vdW-DF2": -2.38, "RPBE-D3": -2.05, "HSE06-D3": -1.78, "ωB97M-V": -1.9}, {"member": "bare anatase TiO₂(101)", "note": "0.9 per nm²; O bonded to the surface's Ti at 2.01 Å; in r²SCAN+rVV10 its class is unchecked against measurements; in RPA+rSE its class is unchecked against measurements", "RPA+rSE": -2.28, "RPA": -1.72, "r²SCAN+rVV10": -2.15, "rev-vdW-DF2": -2.46, "RPBE-D3": -1.99, "HSE06-D3": -1.84, "ωB97M-V": -1.87}, {"member": "bare monoclinic ZrO₂(-111)", "note": "0.8 per nm²; O bonded to the surface's Zr at 2.21 Å; in r²SCAN+rVV10 its class is unchecked against measurements; in RPA+rSE its class is unchecked against measurements", "RPA+rSE": -2.67, "RPA": -2.38, "r²SCAN+rVV10": -2.77, "rev-vdW-DF2": -3.03, "RPBE-D3": -2.57, "HSE06-D3": -2.59, "ωB97M-V": -2.64}, {"member": "bare monoclinic HfO₂(-111)", "note": "0.8 per nm²; O bonded to the surface's Hf at 2.18 Å; in r²SCAN+rVV10 its class is unchecked against measurements; in RPA+rSE its class is unchecked against measurements", "RPA+rSE": -2.6, "RPA": -2.31, "r²SCAN+rVV10": -2.71, "rev-vdW-DF2": -2.94, "RPBE-D3": -2.47, "HSE06-D3": -2.49, "ωB97M-V": -2.55}], "agreement": {"margin": 0.05, "all methods": {"on_each_member's_sign": {"agree": 4, "disagree": 0}, "on_each_pair's_order": {"agree": 5, "disagree": 1}}, "RPA against RPA+rSE": {"on_each_member's_sign": {"agree": 4, "disagree": 0}, "on_each_pair's_order": {"agree": 5, "disagree": 0, "too_close_to_tell": 1}, "mean_difference": 0.342, "mean_absolute_difference_as_percent_of_the_mean_size": 14.4, "mean_absolute_difference_in_changes_between_members_as_percent_of_their_mean_size": 39.9}, "r²SCAN+rVV10 against RPA+rSE": {"on_each_member's_sign": {"agree": 4, "disagree": 0}, "on_each_pair's_order": {"agree": 6, "disagree": 0}, "mean_difference": -0.0425, "mean_absolute_difference_as_percent_of_the_mean_size": 4.5, "mean_absolute_difference_in_changes_between_members_as_percent_of_their_mean_size": 29.4}, "rev-vdW-DF2 against RPA+rSE": {"on_each_member's_sign": {"agree": 4, "disagree": 0}, "on_each_pair's_order": {"agree": 6, "disagree": 0}, "mean_difference": -0.327, "mean_absolute_difference_as_percent_of_the_mean_size": 13.8, "mean_absolute_difference_in_changes_between_members_as_percent_of_their_mean_size": 31.0}, "RPBE-D3 against RPA+rSE": {"on_each_member's_sign": {"agree": 4, "disagree": 0}, "on_each_pair's_order": {"agree": 5, "disagree": 1}, "mean_difference": 0.105, "mean_absolute_difference_as_percent_of_the_mean_size": 6.5, "mean_absolute_difference_in_changes_between_members_as_percent_of_their_mean_size": 48.4}, "HSE06-D3 against RPA+rSE": {"on_each_member's_sign": {"agree": 4, "disagree": 0}, "on_each_pair's_order": {"agree": 6, "disagree": 0}, "mean_difference": 0.2, "mean_absolute_difference_as_percent_of_the_mean_size": 8.4, "mean_absolute_difference_in_changes_between_members_as_percent_of_their_mean_size": 46.0}, "ωB97M-V against RPA+rSE": {"on_each_member's_sign": {"agree": 4, "disagree": 0}, "on_each_pair's_order": {"agree": 5, "disagree": 0, "too_close_to_tell": 1}, "mean_difference": 0.135, "mean_absolute_difference_as_percent_of_the_mean_size": 5.7, "mean_absolute_difference_in_changes_between_members_as_percent_of_their_mean_size": 46.0}}}]}